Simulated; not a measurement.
{"formula": "Ti8Ni3Ag", "space_group": "P4/mmm", "property": "orbital make-up of the electronic states", "method": {"name": "r²SCAN, with Löwdin's projections of the states", "program": "our DFT code", "known_error": "In our tests on 61 crystals, our DFT code and VASP agreed within 0.05 eV on a centre and 1 point on a share nine times in ten, but another choice of orbitals often changes a share by 10 to 60% of itself, and typically moves a centre by 0.1 eV, or by 0.3 for an early metal's d and 0.7 for a metal's p."}, "notes": ["Our DFT code projects the states on free atoms' orbitals, made orthogonal by Löwdin's method, and our own script averages over energy, so counts and shares are approximate.", "A shell's centre is the mean energy of the middle 80% of its filled states, over all its element's atoms, and its marks are the means around their 10% and 90% points. Its count includes its share of the bonds, so a formally empty shell has one too.", "Energies are from the Fermi level, and states are counted down to −12 eV, or −17 for Ti 3d. A shell may have gaps between its marks, so its centre is a mean and needn't be a level. Weight in a distant band can pull a mark far out, and the centre too.", "Densities of states are of both spins, and are converged to about 5%, except beside narrow peaks and in dips. Those at the Fermi level are averaged over about 0.1 eV, so beside a steep edge they take in its tail.", "The rest of the states lies in shells that aren't named, such as most elements' outer s, or in no orbital, as between the atoms. Most metals' empty p shells aren't projected on, so their neighbours' counts and shares take in part of that weight."], "caution": "The crystal's structure or ground state is in some doubt; see the notes after the results.", "values": {"filled_shells": {"Ti 3d": {"electrons_per_atom": 3.0, "centre_eV": -1.53, "lower_mark_eV": -3.5, "upper_mark_eV": -0.4}, "Ni 3d": {"electrons_per_atom": 8.8, "centre_eV": -2.55, "lower_mark_eV": -3.4, "upper_mark_eV": -1.2}, "Ag 4d": {"electrons_per_atom": 9.7, "centre_eV": -5.38, "lower_mark_eV": -6.1, "upper_mark_eV": -4.3}}, "states_at_the_fermi_level_per_eV_per_atom": 0.62, "mean_states_per_eV_per_atom_in_ranges_from_the_fermi_level": {"−1.5 to 0 eV": 1.1, "−0.3 to 0 eV": 0.64, "0 to 0.3 eV": 0.73, "0 to 1.5 eV": 1.33}, "shares_at_the_fermi_level_percent": {"Ti 3d": 63, "Ni 3d": 16, "Ag 4d": 1, "the rest": 20}, "states_at_the_fermi_level_per_eV_per_atom_of_its_element": {"Ti 3d": 0.59, "Ni 3d": 0.41, "Ag 4d": 0.045}}, "structure": {"cell": {"a": 2.978, "c": 20.474}, "sites": [["Ti", "2g", 0, 0, 0.1634], ["Ti", "2g", 0, 0, 0.313], ["Ti", "2h", 0.5, 0.5, 0.0748], ["Ti", "2h", 0.5, 0.5, 0.4025], ["Ni", "1a", 0, 0, 0], ["Ni", "2h", 0.5, 0.5, 0.2389], ["Ag", "1b", 0, 0, 0.5]], "relaxed_in": "r²SCAN", "starting_structure": "a guess, made by putting other elements into another crystal's structure, and relaxing or resizing it with learned potentials"}, "ground_state": {"method": "r²SCAN", "program": "our DFT code", "energy_above_hull_meV_per_atom": 0, "magnetic_order": "antiferromagnetic", "kind_of_order_is_decided_in_this_method": false}, "notes_on_the_results": {"notes": ["Within 1.5 eV of the Fermi level the density of states, per eV and atom and averaged over about 0.1 eV, is highest (2.30) at −0.80 eV. It stays above half of that from −1.13 to −0.58 eV. Within 1.5 eV of the Fermi level it is lowest (0.59) at −1.30 eV.", "The remaining notes are on the crystal's structure and ground state.", "The magnetic order is undecided, since the lowest states are too close to rank with confidence. Only some starts reach its moments, and DFT often gives such a metal moments that the real one lacks, so this one's may not be real."]}, "run_times": {"this_property": ["Our DFT code, r²SCAN single point with density of states (24 atoms, 243 k-points, 1,024-point k-mesh for the density of states, spin-polarised): 7.1 min on 16 vCPUs (AMD EPYC)."]}}